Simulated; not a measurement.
{"material": "R-3m MoB₂(01-12) on P-3m1 Rb₂PtC₂(10-10)", "family": "metals on semiconductors and insulators", "design": {"substrate": "Rb2PtC2", "film": "MoB2", "fit": 1}, "method": "One abrupt interface between two stoichiometric slabs in vacuum, at 0 K, with the film strained to the substrate. Indices are on the axes of each space group's standard setting. Each crystal was relaxed beforehand in r²SCAN+rVV10 in VASP. The learned potential PET-MAD ranked its faces and endings, and with D3 chose the arrangement, and but for magnetic metals and some other magnets set the film's thinning and inner displacements and each slab's far face, which DFT holds as they are. r²SCAN+rVV10 in our DFT code (PAW, 480 eV, dipole correction) relaxed up to 6 Å on each side of the interface, and the same atoms of each slab alone, for up to three pairs of endings. The values are those of the pair with the highest work of separation less the cost of its two cuts, which is the potential's. Band edges are those of the unstrained bulk crystals in HSE06, plus any spin–orbit shift from r²SCAN in VASP, lined up by the atoms' potentials in each slab's middle, and followed to the interface along any field there.", "check_against_measurements": {"summary": "The barriers were compared with published measurements on 249 pairs, whatever face was measured and with a pair's two barriers related by its measured gap, and were 0.45 eV off for electrons and 0.53 for holes (root mean square), with the largest misses on wide gaps. Their differences between two substrates under one metal beat predicting none, though for electrons only narrowly without the gaps of over 5 eV, but those between two metals on one substrate didn't: they were 0.44 eV off against 0.38, though 70% of those measured at 0.2 eV or more had the right sign. The works were compared with those of 62 pairs, mostly from liquid drops on ceramics or glass and then raised by 28% (the median by which the solid metals' calculated surface energies exceed their liquids' measured surface tensions), and were 0.76 J/m² too high on average, most of all on nitrides, SiC and diamond, and their differences were worse than predicting none (1.04 against 0.54 J/m²). The dipole is unchecked. Where two metals' barriers were calculated to differ by 0.65 eV or more, the measured difference was typically a third of that, so a ranking of metals is the calculation's, and may not hold in real contacts. The 25 electron barriers that were calculated at 0.6 eV or less, with 1.5 eV or more for holes, were 0.5 eV too low on average. About a fifth of the library was added after this comparison: most of its magnets, ordered alloys and semimetals, every crystal of over 24 atoms, and those with Pr, Nd or a noble gas. Eleven electron barriers with those metals, seven of them Cr's, were then 0.77 eV off, or 0.43 without Cr on BN, which was 2.2 eV too low. Three more were stopped unfinished.", "properties": {"electron barrier": {"bar": "missed, with an error in a change of substrate of 0.63 eV, against a bar of 0.40 and 1.31 for predicting no change", "least_change_taken_as_resolved": "0.65 eV"}, "hole barrier": {"bar": "missed, with an error in a change of substrate of 0.80 eV, against a bar of 0.40 and 1.71 for predicting no change", "least_change_taken_as_resolved": "0.8 eV"}}, "failed": {"a barrier's change between two metals on one substrate": "an error of 0.44 eV, against a bar of 0.40 and 0.38 for predicting no change", "work of separation": "an error in a change of 1.04 J/m², against a bar of 0.45 and 0.54 for predicting no change"}}, "known_limit": "Against measurements of liquid metals on crystals with a gap, this method's works of separation did worse than predicting no change. They are those of ideal, clean faces, and can be many times the measured ones, above all on diamond, SiC and nitrides.", "warnings": ["Nothing tests whether the two crystals would react, or whether this interface could be grown. Other faces, endings or oxygen contents can give very different values."], "caution": "Some of these results are doubtful; see the notes after them.", "substrate": {"formula": "Rb2PtC2", "space_group": "P-3m1", "lattice_lengths_A": [5.352, 5.352, 5.191], "face": "(10-10)", "cells_in_the_ending": 1, "outer_planes_before_relaxing": "Rb, PtC₂ at 1.5 Å", "hse06_gap_eV": 1.49, "r2scan_rvv10_gap_without_spin_orbit_coupling_eV": 1.19, "spin_orbit_coupling_included": true, "bare_ionisation_energy_eV": 1.96, "bare_electron_affinity_eV": 0.47}, "film": {"formula": "MoB2", "space_group": "R-3m", "lattice_lengths_A": [3.009, 3.009, 20.905], "face": "(01-12)", "cells_in_the_ending": 1, "outer_planes_before_relaxing": "Mo, B₂ at 0.5 Å, B₂ at 1.3 Å, Mo at 1.8 Å", "note": "The lattice lengths are the unstrained crystal's, and the bare levels the strained film's.", "bare_work_function_eV": 4.26}, "fit": "4 cells of MoB₂(01-12) on 3 of Rb₂PtC₂(10-10), with [20-2-1] along [1-213], in 83.3 Å² and 195 atoms; the film is strained by +1.2% and −4.8% in the plane and +1.1% along its normal", "values": {"electron_barrier_eV": 0.22, "hole_barrier_eV": 1.27, "work_of_separation_J_per_m2": 0.87, "shortest_distance_across_A": 2.32, "interface_dipole_eV": 3.57}, "standard_errors": {"electron_barrier_eV": 0.2, "hole_barrier_eV": 0.2, "interface_dipole_eV": 0.2}, "definitions": {"electron_barrier_eV": "The substrate's conduction edge less the Fermi level.", "hole_barrier_eV": "The Fermi level less the substrate's valence edge.", "work_of_separation_J_per_m2": "The energy to part the interface into two relaxed slabs, with the film still strained.", "shortest_distance_across_A": "The shortest distance between an atom of the substrate and one of the film.", "interface_dipole_eV": "How far joining raises the film's levels against the substrate's, from where a common vacuum level puts them.", "standard_errors": "Rough allowances for tied endings, a field in a slab, charge in r²SCAN's bands or a semimetal's gap on the k-mesh. They aren't statistical, and leave out the method's own error."}, "search": ["the learned potential PET-MAD, with D3's dispersion, relaxed 32 placings, and has a work of separation of 0.89 J/m² for this one", "Rb₂PtC₂ ends, before relaxing and in one cell of its face, in Rb, PtC₂ at 1.5 Å", "MoB₂ ends, before relaxing and in one cell of its face, in Mo, B₂ at 0.5 Å, B₂ at 1.3 Å, Mo at 1.8 Å"], "other_endings": [], "bonding": "shortest distance across 2.32 Å (B–Pt, the film's atom first); contacts within 1.17 times their covalent radii and 0.7 Å of both atoms' shortest: B–Pt 1.2 per nm² at 2.32 Å, Mo–C 1.2 per nm² at 2.35 Å, Mo–Pt 2.4 per nm² at 2.70–2.83 Å, B–Rb 13.2 per nm² at 2.80–3.53 Å, Mo–Rb 3.6 per nm² at 3.09–3.48 Å", "structure": {"cell_A": [[5.191, 5.352, 0.0], [-10.381, 5.352, 0.0], [0.0, 0.0, 48.0]], "symbols": "Rb Pt C C Rb Rb Pt C C Rb Rb Pt C C Rb Rb Pt C C Rb Rb Pt C C Rb Rb Pt C C Rb Rb Pt C C Rb Rb Pt C C Rb Rb Pt C C Rb Rb Pt C C Rb Rb Pt C C Rb Rb Pt C C Rb Rb Pt C C Rb Rb Pt C C Rb Rb Pt C C Rb Mo B B B B Mo Mo B B B B Mo Mo B B B B Mo Mo B B B B Mo Mo B B B B Mo Mo B B B B Mo Mo B B B B Mo Mo B B B B Mo Mo B B B B Mo Mo B B B B Mo Mo B B B B Mo Mo B B B B Mo Mo B B B B Mo Mo B B B B Mo Mo B B B B Mo Mo B B B B Mo Mo B B B B Mo Mo B B B B Mo Mo B B B B Mo Mo B B B B Mo", "substrate_atoms": 75, "positions_from_the_learned_potential_A": [[-3.56, 8.03, 6.69], [-5.41, 5.34, 8.09], [-2.18, 5.35, 8.11], [-3.44, 5.35, 8.12], [-1.45, 8.03, 9.69], [-8.97, 5.35, 11.16], [-5.19, 8.03, 12.71], [-1.96, 8.03, 12.71], [-3.23, 8.03, 12.71], [-1.47, 5.35, 14.25], [-3.72, 8.03, 15.8], [-5.19, 5.35, 17.34], [-1.96, 5.35, 17.34], [-3.23, 5.35, 17.34], [-1.47, 8.03, 18.89], [-8.91, 5.35, 20.43], [-5.19, 8.03, 21.98], [-1.96, 8.03, 21.98], [-3.23, 8.03, 21.98], [-1.59, 5.35, 23.63], [-3.94, 8.25, 24.95], [-4.4, 5.39, 26.31], [-1.29, 5.18, 27.23], [-2.49, 5.29, 26.78], [-1.17, 8.17, 26.97], [1.63, 2.68, 6.69], [4.97, 5.34, 8.09], [-7.37, 5.35, 8.11], [-8.63, 5.35, 8.12], [-6.64, 8.03, 9.69], [1.41, 5.35, 11.16], [0.0, 2.68, 12.71], [-7.15, 8.03, 12.71], [1.96, 2.68, 12.71], [-6.66, 5.35, 14.25], [1.47, 2.68, 15.8], [0.0, 0.0, 17.34], [-7.15, 5.35, 17.34], [-8.42, 5.35, 17.34], [-6.66, 8.03, 18.89], [1.47, 5.35, 20.43], [0.0, 2.68, 21.98], [-7.15, 8.03, 21.98], [1.96, 2.68, 21.98], [-6.62, 5.38, 23.35], [1.44, 2.77, 25.18], [-9.67, 5.53, 26.95], [-6.44, 5.55, 26.26], [-7.69, 5.56, 26.51], [-6.13, 7.97, 27.84], [-3.56, 2.68, 6.69], [-0.22, 5.34, 8.09], [3.01, 5.35, 8.11], [1.75, 5.35, 8.12], [-1.45, 2.67, 9.69], [-3.78, 5.35, 11.16], [-5.19, 2.68, 12.71], [-1.96, 2.68, 12.71], [-3.23, 2.68, 12.71], [3.72, 5.35, 14.25], [-3.72, 2.68, 15.8], [0.0, 5.35, 17.34], [3.23, 5.35, 17.34], [1.96, 5.35, 17.34], [-1.47, 2.68, 18.89], [-3.72, 5.35, 20.43], [-5.19, 2.68, 21.98], [-1.96, 2.68, 21.98], [-3.23, 2.68, 21.98], [3.9, 5.32, 23.56], [-3.53, 2.4, 24.81], [0.73, 4.98, 27.51], [3.9, 5.39, 26.84], [2.65, 5.16, 26.91], [-2.95, 2.55, 27.94], [-1.46, 3.7, 41.31], [-2.31, 1.72, 41.05], [0.47, 4.5, 40.58], [0.46, 2.87, 40.28], [-3.26, 2.93, 40.33], [1.14, 6.35, 39.62], [-1.31, 2.17, 38.91], [-3.48, 2.87, 38.47], [0.64, 2.96, 38.33], [-0.76, 3.99, 37.66], [2.13, 6.79, 37.6], [-0.08, 7.47, 37.13], [-2.53, 3.28, 36.36], [1.77, 6.64, 35.88], [-0.56, 4.07, 35.82], [-1.97, 5.11, 35.11], [-4.3, 2.53, 35.04], [1.29, 3.22, 34.57], [-3.76, 4.38, 33.8], [0.52, 7.74, 33.32], [-0.48, 2.52, 33.26], [-1.87, 3.54, 32.6], [-5.55, 3.63, 32.47], [0.08, 4.34, 32.0], [-3.67, 2.83, 31.31], [0.67, 6.22, 30.62], [-1.69, 3.67, 30.66], [-3.04, 4.66, 30.3], [-0.29, 7.44, 29.95], [0.22, 2.81, 29.53], [-0.16, 1.02, 41.31], [4.18, 4.39, 41.05], [1.77, 1.83, 40.58], [-8.62, 5.54, 40.28], [3.23, 5.6, 40.33], [2.44, 3.67, 39.62], [-5.21, 10.19, 38.91], [3.01, 5.54, 38.47], [-8.44, 5.64, 38.33], [0.54, 1.31, 37.66], [3.43, 4.11, 37.6], [1.22, 4.79, 37.13], [3.96, 5.96, 36.36], [3.07, 3.97, 35.88], [0.73, 1.4, 35.82], [-0.68, 2.43, 35.11], [2.18, 5.21, 35.04], [-7.79, 5.89, 34.57], [-2.46, 1.71, 33.8], [1.82, 5.07, 33.32], [-9.57, 5.19, 33.27], [-0.58, 0.86, 32.6], [0.94, 6.3, 32.46], [1.38, 1.66, 32.03], [2.81, 5.51, 31.29], [1.99, 3.57, 30.59], [-0.37, 0.95, 30.66], [-1.64, 2.02, 30.43], [1.1, 4.83, 29.74], [-8.91, 5.44, 29.46], [-4.06, 9.05, 41.31], [-4.9, 7.07, 41.05], [-7.31, 4.5, 40.58], [-2.13, 8.22, 40.28], [-5.86, 8.28, 40.33], [-6.65, 6.35, 39.62], [-3.91, 7.52, 38.91], [-6.07, 8.22, 38.47], [-1.95, 8.32, 38.33], [-3.35, 9.34, 37.66], [-5.65, 6.79, 37.6], [-7.86, 7.47, 37.13], [-5.13, 8.64, 36.36], [-6.02, 6.64, 35.88], [-3.16, 9.42, 35.82], [-9.76, 5.11, 35.11], [-6.9, 7.88, 35.04], [-1.3, 8.57, 34.57], [4.02, 4.39, 33.8], [-7.27, 7.75, 33.33], [-3.09, 7.86, 33.27], [-4.49, 8.89, 32.6], [2.23, 3.64, 32.45], [-7.71, 4.33, 32.04], [-6.29, 8.19, 31.31], [-7.11, 6.22, 30.62], [-4.31, 8.98, 30.67], [-5.63, 10.02, 30.3], [-8.09, 7.42, 29.96], [-2.43, 8.14, 29.69], [-2.76, 6.37, 41.31], [-3.6, 4.39, 41.05], [-0.82, 7.18, 40.58], [-0.83, 5.54, 40.28], [-4.56, 5.6, 40.33], [-5.35, 3.67, 39.62], [-2.61, 4.84, 38.91], [-4.78, 5.54, 38.47], [-0.66, 5.64, 38.33], [-2.06, 6.66, 37.66], [-4.35, 4.11, 37.6], [-6.56, 4.79, 37.13], [-3.83, 5.96, 36.36], [-4.72, 3.97, 35.88], [-1.86, 6.75, 35.82], [-3.27, 7.78, 35.11], [-5.6, 5.21, 35.04], [-0.01, 5.89, 34.57], [-5.06, 7.06, 33.81], [-5.97, 5.07, 33.33], [-1.78, 5.19, 33.27], [-3.18, 6.21, 32.61], [-6.85, 6.31, 32.47], [-1.22, 7.01, 32.03], [-4.99, 5.5, 31.31], [-5.78, 3.57, 30.61], [-3.03, 6.29, 30.7], [-4.33, 7.33, 30.32], [-6.76, 4.76, 29.93], [-1.16, 5.47, 29.48]], "relaxed_positions_A": [[-3.56, 8.03, 6.69], [-5.41, 5.34, 8.09], [-2.18, 5.35, 8.11], [-3.44, 5.35, 8.12], [-1.45, 8.03, 9.69], [-8.97, 5.35, 11.16], [-5.19, 8.03, 12.71], [-1.96, 8.03, 12.71], [-3.23, 8.03, 12.71], [-1.47, 5.35, 14.25], [-3.72, 8.03, 15.8], [-5.19, 5.35, 17.34], [-1.96, 5.35, 17.34], [-3.23, 5.35, 17.34], [-1.47, 8.03, 18.89], [-8.91, 5.35, 20.43], [-5.19, 8.03, 21.98], [-1.96, 8.03, 21.98], [-3.23, 8.03, 21.98], [-1.52, 5.38, 23.76], [-4.01, 8.25, 25.01], [-4.44, 5.4, 26.42], [-1.29, 5.07, 27.16], [-2.51, 5.25, 26.83], [-1.19, 8.08, 26.86], [1.63, 2.68, 6.69], [4.97, 5.34, 8.09], [-7.37, 5.35, 8.11], [-8.63, 5.35, 8.12], [-6.64, 8.03, 9.69], [1.41, 5.35, 11.16], [0.0, 2.68, 12.71], [-7.15, 8.03, 12.71], [1.96, 2.68, 12.71], [-6.66, 5.35, 14.25], [1.47, 2.68, 15.8], [0.0, 0.0, 17.34], [-7.15, 5.35, 17.34], [-8.42, 5.35, 17.34], [-6.66, 8.03, 18.89], [1.47, 5.35, 20.43], [0.0, 2.68, 21.98], [-7.15, 8.03, 21.98], [1.96, 2.68, 21.98], [-6.55, 5.36, 23.43], [1.54, 2.76, 25.14], [-9.7, 5.59, 26.9], [-6.46, 5.54, 26.35], [-7.71, 5.56, 26.58], [-6.16, 8.03, 27.83], [-3.56, 2.68, 6.69], [-0.22, 5.34, 8.09], [3.01, 5.35, 8.11], [1.75, 5.35, 8.12], [-1.45, 2.67, 9.69], [-3.78, 5.35, 11.16], [-5.19, 2.68, 12.71], [-1.96, 2.68, 12.71], [-3.23, 2.68, 12.71], [3.72, 5.35, 14.25], [-3.72, 2.68, 15.8], [0.0, 5.35, 17.34], [3.23, 5.35, 17.34], [1.96, 5.35, 17.34], [-1.47, 2.68, 18.89], [-3.72, 5.35, 20.43], [-5.19, 2.68, 21.98], [-1.96, 2.68, 21.98], [-3.23, 2.68, 21.98], [3.9, 5.32, 23.57], [-3.35, 2.47, 24.86], [0.72, 4.98, 27.41], [3.87, 5.47, 26.78], [2.63, 5.2, 26.88], [-3.08, 2.56, 27.98], [-1.48, 3.68, 41.31], [-2.33, 1.7, 41.04], [0.45, 4.49, 40.57], [0.44, 2.86, 40.27], [-3.29, 2.92, 40.33], [1.12, 6.34, 39.61], [-1.34, 2.15, 38.91], [-3.5, 2.86, 38.46], [0.62, 2.95, 38.32], [-0.78, 3.98, 37.66], [2.11, 6.77, 37.6], [-0.1, 7.46, 37.12], [-2.55, 3.27, 36.36], [1.75, 6.63, 35.88], [-0.59, 4.06, 35.81], [-2.0, 5.1, 35.1], [-4.33, 2.52, 35.04], [1.27, 3.2, 34.56], [-3.79, 4.39, 33.79], [0.5, 7.73, 33.31], [-0.51, 2.52, 33.27], [-1.88, 3.54, 32.57], [-5.57, 3.63, 32.45], [0.06, 4.32, 31.97], [-3.73, 2.83, 31.31], [0.66, 6.21, 30.56], [-1.7, 3.64, 30.69], [-3.05, 4.65, 30.31], [-0.32, 7.41, 29.9], [0.16, 2.76, 29.55], [-0.19, 1.01, 41.31], [4.16, 4.38, 41.04], [1.75, 1.82, 40.57], [-8.64, 5.53, 40.27], [3.2, 5.59, 40.33], [2.41, 3.66, 39.61], [-5.23, 10.18, 38.91], [2.99, 5.53, 38.46], [-8.47, 5.63, 38.32], [0.52, 1.3, 37.66], [3.41, 4.1, 37.6], [1.2, 4.78, 37.12], [3.93, 5.95, 36.36], [3.04, 3.96, 35.88], [0.71, 1.39, 35.81], [-0.7, 2.42, 35.1], [2.16, 5.2, 35.04], [-7.82, 5.88, 34.56], [-2.49, 1.71, 33.79], [1.79, 5.06, 33.3], [-9.6, 5.19, 33.27], [-0.59, 0.86, 32.58], [0.92, 6.3, 32.43], [1.36, 1.65, 32.0], [2.78, 5.51, 31.27], [1.95, 3.56, 30.55], [-0.39, 0.95, 30.7], [-1.69, 1.99, 30.34], [1.08, 4.81, 29.69], [-8.93, 5.43, 29.48], [-4.08, 9.04, 41.31], [-4.93, 7.06, 41.04], [-7.34, 4.49, 40.57], [-2.16, 8.21, 40.27], [-5.88, 8.27, 40.33], [-6.67, 6.34, 39.61], [-3.93, 7.51, 38.91], [-6.1, 8.21, 38.46], [-1.98, 8.3, 38.32], [-3.38, 9.33, 37.66], [-5.68, 6.77, 37.6], [-7.88, 7.46, 37.12], [-5.15, 8.62, 36.36], [-6.04, 6.63, 35.88], [-3.18, 9.41, 35.81], [-9.78, 5.1, 35.1], [-6.92, 7.87, 35.04], [-1.33, 8.56, 34.56], [4.0, 4.39, 33.79], [-7.29, 7.74, 33.31], [-3.11, 7.86, 33.27], [-4.49, 8.89, 32.58], [2.21, 3.64, 32.43], [-7.73, 4.33, 32.0], [-6.32, 8.18, 31.31], [-7.12, 6.23, 30.56], [-4.32, 8.97, 30.69], [-5.63, 10.01, 30.31], [-8.12, 7.41, 29.91], [-2.47, 8.12, 29.67], [-2.78, 6.36, 41.31], [-3.63, 4.38, 41.04], [-0.85, 7.17, 40.57], [-0.86, 5.53, 40.27], [-4.58, 5.59, 40.33], [-5.37, 3.66, 39.61], [-2.64, 4.83, 38.91], [-4.8, 5.53, 38.46], [-0.68, 5.63, 38.32], [-2.08, 6.65, 37.66], [-4.38, 4.1, 37.6], [-6.59, 4.78, 37.12], [-3.85, 5.95, 36.36], [-4.74, 3.96, 35.88], [-1.89, 6.74, 35.81], [-3.3, 7.77, 35.1], [-5.63, 5.2, 35.04], [-0.03, 5.88, 34.56], [-5.09, 7.06, 33.79], [-5.99, 5.06, 33.31], [-1.81, 5.19, 33.27], [-3.19, 6.2, 32.58], [-6.86, 6.31, 32.45], [-1.24, 7.0, 32.0], [-5.02, 5.5, 31.28], [-5.8, 3.56, 30.55], [-3.03, 6.3, 30.72], [-4.35, 7.32, 30.27], [-6.79, 4.75, 29.87], [-1.17, 5.44, 29.48]], "largest_force_eV_per_A": 0.06}, "notes_on_the_results": {"warnings": ["The Fermi level has reached r²SCAN's own conduction band, whose carriers hold it back, so the barriers are less sure. The edges are read just behind the relaxed atoms.", "The joined cell has rearranged, moving an atom of Rb in Rb₂PtC₂ by 1.6 Å, and another search could end elsewhere."]}, "run_times": ["structure search with the learned potential PET-MAD and D3 (195 atoms): 611 s on 16 vCPUs (AMD EPYC).", "r²SCAN+rVV10 potentials and edges of a bulk crystal in our DFT code (5 atoms): 4 s on 16 vCPUs (AMD EPYC).", "HSE06 band edges of a bulk crystal in our DFT code (5 atoms): 6 s on 16 vCPUs (AMD EPYC).", "r²SCAN+rVV10 relaxation of a slab in our DFT code, 3 runs (75 to 195 atoms): 51 to 952 s each on 16 vCPUs (AMD EPYC, Intel Xeon).", "r²SCAN+rVV10 single point of a slab in our DFT code (195 atoms): 426 s on 60 vCPUs (AMD EPYC).", "r²SCAN+rVV10 single point of a slab in our DFT code, 2 runs (75 to 120 atoms): 108 to 197 s each on 16 vCPUs (AMD EPYC, Intel Xeon)."]}